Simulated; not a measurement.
{"property": "how strain changes a point defect's energies", "host": "wurtzite GaN", "formula": "GaN", "defect": "F on a site of N paired with Mg on a site of Ga", "symbol": "F_N–Mg_Ga", "method": "Plane-wave PAW DFT, in a supercell of 156 sites with one k-point away from Γ, Gaussian smearing of 0.01 eV and no symmetry, at 0 K and without vibrations, dispersion or spin–orbit coupling. Each charge starts from its own lowest site, structure and spin, which a search of many sites, rebonded shapes and random moves had found in r²SCAN and HSE06, without strain and with an older build. HSE06 relaxed the atoms to 0.005 eV/Å without strain, and to 0.01 at each strain of the series. DD-r²SCAN and r²SCAN each moved the atoms again, without strain. Each method has its own lattice and elastic constants, and its cutoff's middle is 510 eV in HSE06, 570 eV in DD-r²SCAN and 570 eV in r²SCAN. DD-r²SCAN is a dielectric-dependent global hybrid on r²SCAN, whose 18.4% of exact exchange is the inverse of r²SCAN's optical permittivity. G₀W₀ gives only the slope of the host's gap, on r²SCAN's orbitals and lattice and among 6×6×2 k-points, and warned that its gap or screening isn't converged. Each relaxed cell was searched for lower electronic states. A strained one starts from the unstrained structure and magnetic order, so another form may come lower under strain. Dipoles come from the stress less the perfect supercell's, averaged over the defect's own symmetry. Charged formation energies have Kumagai and Oba's correction, with r²SCAN's static permittivity and its slope in the strain. Their dipoles take the band edge's own slope, in place of the program's estimated offset.", "known_error": "Against measurements, and as a share of their mean size, HSE06 missed the volumes of 12 dopants in Si, Ge, GaAs and diamond by 20% on average, the pressure shifts of 16 levels in Si, Ge, GaAs and InP by 19%, and the traceless dipoles of 6 defects in Si and diamond by 26%, with every clear sign right. Most of those levels' shifts are largely the band's own. No other host was checked, and so no oxide or nitride.", "definitions": "Strain and stress are positive in tension. The conventional cell's a lies along x and its b in the plane of x and y, and tensors are listed as xx, yy, zz, yz, xz and xy. The elastic dipole is minus the formation energy's slope in the strain, with the atoms' chemical potentials fixed. The relaxation volume is that energy's slope in the pressure, where 1 Å³ is 6.24 meV/GPa. It's the crystal's change of volume at a fixed number of sites. An atom's listed neighbours are only its nearest, and may leave out bonds that are over about a tenth longer. A charged defect's values depend on where its electrons go, and have the Fermi level tied to the valence band's top unless they name the conduction band. Where a strain splits either edge, dipoles and slopes take its mean, while the series takes the highest valence state and the lowest conduction one. Under biaxial strain the crystal is a film on the named plane with a free face, and under uniaxial stress a bar along the named direction with free sides, both by linear elasticity. Slopes are for the printed orientation under each equivalent plane or direction. The series takes at each sign the one that lowers the energy most, as if the defect could turn. Each charge is oriented and turned by itself, so the difference of two charges' printed slopes needn't be a level's. The values hold only for the printed form and its copies under the host's symmetry. Any form on an unlike site or along an unlike bond (basal instead of along c, or the reverse) wasn't strained, though it can lie close in energy and have slopes of the other sign.", "notes": [], "host_crystal": {"space_group": "P6_3mc", "a_b_c_Å": {"HSE06": [3.185, 3.185, 5.178], "DD-r²SCAN": [3.171, 3.171, 5.157], "r²SCAN": [3.184, 3.184, 5.184]}, "volume_per_atom_Å3": {"HSE06": 11.37, "DD-r²SCAN": 11.23, "r²SCAN": 11.38}, "bulk_modulus_GPa": {"HSE06": 199, "DD-r²SCAN": 209, "r²SCAN": 196}, "elastic_constants_in_HSE06_GPa": {"C11": 368, "C12": 134, "C13": 96, "C33": 402, "C44": 101, "C66": 117}, "band_gap_eV": {"HSE06": 3.22, "DD-r²SCAN": 3.81, "r²SCAN": 2.37}, "gap_under_pressure_meV_per_GPa": {"HSE06": 38.6, "DD-r²SCAN": 37.6, "r²SCAN": 35.7, "G₀W₀": 46.2}, "dipole_to_add_per_unit_charge_for_the_conduction_band_in_HSE06_eV": [5.9, 5.9, 11.2, 0.0, 0.0, 0.0]}, "states": [{"charge": 1, "net_spin_μB": 0, "structure_in_HSE06": {"point_group_within_0.1_Å": "m", "in_words": "One F has 1 Mg at 2.07 Å and 3 Ga at 2.19 to 2.29 Å, and lies on a site of N, which in the perfect crystal has 4 neighbours at a mean 1.95 Å. One Mg has 3 N at 2.00 to 2.01 Å and 1 F at 2.07 Å, and lies on a site of Ga, which in the perfect crystal has 4 neighbours at a mean 1.95 Å. The host's other largest moves are Ga by 0.33 Å.", "nearest_atoms_Å": ["F 0.85 -0.49 -0.32", "Mg -0.85 0.49 0.32", "N -0.77 2.37 -0.36", "N -2.44 -0.52 -0.36", "N -0.77 0.44 2.33", "Ga 2.62 0.58 0.40", "Ga 0.81 -2.56 0.40", "Ga 0.81 -0.47 -2.61"]}, "Bader_charges_and_volumes_in_HSE06": "F -0.87 e and 13.2 Å³; Mg +1.70 e and 5.1 Å³; the perfect host's Ga +1.69 e and 9.1 Å³; the perfect host's N -1.69 e and 13.7 Å³", "elastic_dipole_eV": {"HSE06": [9.9, 10.6, 6.6, -0.3, 0.5, 0.6], "DD-r²SCAN": [10.0, 10.6, 6.4, -0.3, 0.5, 0.6], "r²SCAN": [9.9, 10.6, 6.4, -0.3, 0.5, 0.6]}, "relaxation_volume_Å3": {"HSE06": 7.3, "DD-r²SCAN": 6.9, "r²SCAN": 7.3}, "relaxation_volume_with_the_Fermi_level_at_the_conduction_band_Å3": {"HSE06": 13.4, "DD-r²SCAN": 12.9, "r²SCAN": 13.0}, "slopes_of_the_formation_energy": {"meV_per_%_of_biaxial_strain": {"(0 0 1)": {"HSE06": -173, "DD-r²SCAN": -175, "r²SCAN": -175}}, "meV_per_%_of_strain_under_uniaxial_stress": {"[1 0 0], [0 1 0]": {"HSE06": -54, "DD-r²SCAN": -54, "r²SCAN": -54}, "[1 1 0]": {"HSE06": -68, "DD-r²SCAN": -68, "r²SCAN": -68}}}}, {"charge": -1, "net_spin_μB": 0, "structure_in_HSE06": {"point_group_within_0.1_Å": "1", "in_words": "One F lies between the sites, with 1 Ga at 1.89 Å, 1 Mg at 1.92 Å and 1 Ga at 2.20 Å. One Mg has 1 F at 1.92 Å and 3 N at 2.01 to 2.03 Å, and lies on a site of Ga, which in the perfect crystal has 4 neighbours at a mean 1.95 Å. A site of N, which in the perfect crystal has 4 neighbours at a mean 1.95 Å, is empty, with 2 Ga at 1.82 to 1.85 Å, 1 Mg at 2.06 Å and 1 Ga at 2.31 Å from its middle. The host's other largest moves are Ga by 0.36 Å.", "nearest_atoms_Å": ["F 0.41 0.22 -0.62", "Mg -1.04 0.39 0.63", "Ga 0.78 -2.28 0.69", "Ga 2.18 0.11 0.68", "Ga 0.60 -0.56 -2.33", "N -2.62 -0.64 -0.06", "N -0.95 0.30 2.65", "N -1.01 2.30 -0.04"]}, "Bader_charges_and_volumes_in_HSE06": "F -0.90 e and 10.9 Å³; Mg +1.70 e and 5.0 Å³", "elastic_dipole_eV": {"HSE06": [7.5, 4.4, 15.7, -1.3, 1.8, -4.5], "DD-r²SCAN": [7.2, 4.3, 15.9, -1.4, 1.8, -4.6], "r²SCAN": [6.7, 3.9, 15.4, -1.3, 1.7, -4.4]}, "relaxation_volume_Å3": {"HSE06": 7.4, "DD-r²SCAN": 7.0, "r²SCAN": 7.1}, "relaxation_volume_with_the_Fermi_level_at_the_conduction_band_Å3": {"HSE06": 1.2, "DD-r²SCAN": 1.0, "r²SCAN": 1.4}, "slopes_of_the_formation_energy": {"meV_per_%_of_biaxial_strain": {"(0 0 1)": {"HSE06": -43, "DD-r²SCAN": -38, "r²SCAN": -34}}, "meV_per_%_of_strain_under_uniaxial_stress": {"[1 0 0]": {"HSE06": -35, "DD-r²SCAN": -32, "r²SCAN": -30}, "[1 1 0]": {"HSE06": 46, "DD-r²SCAN": 50, "r²SCAN": 48}, "[0 1 0]": {"HSE06": -56, "DD-r²SCAN": -56, "r²SCAN": -53}}}}], "levels": [{"transition": "(+1/-1)", "notes": ["In r²SCAN it lies outside the gap."], "above_the_valence_band_eV": {"HSE06": 3.07, "DD-r²SCAN": 3.3, "r²SCAN": 2.46}, "growth_of_its_distance_from_the_valence_band_meV_per_GPa": {"HSE06": 1, "DD-r²SCAN": 0, "r²SCAN": -1}, "growth_of_its_distance_from_the_conduction_band_meV_per_GPa": {"HSE06": 38, "DD-r²SCAN": 37, "r²SCAN": 36}}], "agreement_of_the_methods": "Each of the defect's volumes and slopes has 3 methods. Of the 12 that aren't close to zero, they agree on every sign, and their range is a median 6% of the largest size.", "series_in_HSE06": {"hydrostatic_pressure": {"volume_change_%": [-1.5, 0.0, 1.5], "pressure_GPa": [3.09, 0.0, -2.88], "band_gap_eV": [3.341, 3.225, 3.11], "charge_+1": {"change_in_formation_energy_meV": [134, 0, -136], "the_same_at_the_conduction_band_meV": [250, 0, -251], "mean_distance_from_F_to_its_1_nearest_Mg_Å": [2.055, 2.067, 2.078], "mean_distance_from_Mg_to_its_3_nearest_N_Å": [1.992, 2.003, 2.015]}, "charge_-1": {"change_in_formation_energy_meV": [136, 0, -141], "mean_distance_from_F_to_its_1_nearest_Ga_Å": [1.885, 1.89, 1.895], "mean_distance_from_Mg_to_its_1_nearest_F_Å": [1.916, 1.923, 1.929]}, "(+1/-1)_above_the_valence_band_eV": [3.067, 3.066, 3.064]}, "biaxial_strain_on_(0 0 1)": {"strain_%": [-2.0, -1.0, 0.0, 1.0, 2.0], "stress_GPa": [-9.77, -4.71, 0.0, 4.37, 8.4], "volume_change_per_unit_strain": 1.52, "band_gap_eV": [3.321, 3.282, 3.225, 3.094, 2.944], "rise_of_the_valence_top_beyond_its_mean_slope_meV": [15, 4, 0, 62, 137], "charge_+1": {"change_in_formation_energy_meV": [331, 169, 0, -118, -236], "the_same_at_the_conduction_band_meV": [427, 226, 0, -249, -517], "mean_distance_from_F_to_its_1_nearest_Mg_Å": [2.034, 2.05, 2.067, 2.084, 2.101], "mean_distance_from_Mg_to_its_3_nearest_N_Å": [1.98, 1.992, 2.003, 2.015, 2.028]}, "charge_-1": {"change_in_formation_energy_meV": [3, 23, 0, -123, -294], "mean_distance_from_F_to_its_1_nearest_Ga_Å": [1.856, 1.872, 1.89, 1.91, 1.948], "mean_distance_from_Mg_to_its_1_nearest_F_Å": [1.922, 1.922, 1.923, 1.926, 1.94]}, "(+1/-1)_above_the_valence_band_eV": [2.902, 2.993, 3.066, 3.064, 3.037], "notes": ["At +2%, (+1/-1) lies in the conduction band, so the charge -1 isn't stable in the gap there, though the supercell holds it."]}, "uniaxial_stress_along_[1 0 0]_unless_another_is_named": {"strain_%": [-1.0, 0.0, 1.0], "stress_GPa": [-3.15, 0.0, 3.02], "volume_change_per_unit_strain": 0.52, "band_gap_eV": [3.206, 3.225, 3.166], "rise_of_the_valence_top_beyond_its_mean_slope_meV": [39, 0, 36], "charge_+1": {"direction": ["[1 0 0]", null, "[1 1 0]"], "change_in_formation_energy_meV": [90, 0, -37], "the_same_at_the_conduction_band_meV": [71, 0, -96], "mean_distance_from_F_to_its_1_nearest_Mg_Å": [2.058, 2.067, 2.065], "mean_distance_from_Mg_to_its_3_nearest_N_Å": [2.0, 2.003, 2.009]}, "charge_-1": {"direction": ["[1 1 0]", null, "[0 1 0]"], "change_in_formation_energy_meV": [-94, 0, -94], "mean_distance_from_F_to_its_1_nearest_Ga_Å": [1.88, 1.89, 1.897], "mean_distance_from_Mg_to_its_1_nearest_F_Å": [1.91, 1.923, 1.915]}, "(+1/-1)_above_the_valence_band_eV": [2.974, 3.066, 3.038]}}, "run_times": ["HSE06 relaxation and search for lower states of the perfect supercell, in the DFT code (156 atoms): 30 s on one H200.", "HSE06 relaxation and search for lower states, in the DFT code, 2 runs (156 atoms): 29 to 31 s each on one H100.", "HSE06 relaxations and searches for lower states under strain of the perfect supercell, in the DFT code, 4 runs (156 atoms): 46 to 88 s each on one H200.", "HSE06 relaxations and searches for lower states under strain of the perfect supercell, in the DFT code (156 atoms): 52 s on one H100.", "HSE06 relaxations and searches for lower states under strain, in the DFT code, 2 runs (156 atoms): 195 to 204 s each on one H100.", "DD-r²SCAN relaxation and search for lower states of the perfect supercell, in the DFT code (156 atoms): 40 s on one H200.", "DD-r²SCAN relaxation and search for lower states, in the DFT code, 2 runs (156 atoms): 38 to 41 s each on one H100.", "r²SCAN relaxation and search for lower states of the perfect supercell, in the DFT code (156 atoms): 181 s on 8 vCPUs (AMD EPYC).", "r²SCAN relaxation and search for lower states, in the DFT code, 2 runs (156 atoms): 193 to 289 s each on 8 vCPUs (Intel Xeon)."]}